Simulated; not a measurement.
{"what": "One Ar atom of 50 eV hits Si(100)-(2×1), with one F on each dimer atom, along the normal, as an ion from a plasma would", "aimed_at": "point 2 of an evenly scattered sequence", "series": "Other records change one of the energy, the projectile, the angle, the aim and the surface.", "method": "Born–Oppenheimer dynamics on r²SCAN forces from plane-wave PAW DFT in VASP, at a cutoff of 400 eV, with the PAW files Si_GW, H_GW, F_GW_new and Ar_GW, the Γ point, Gaussian smearing of 0.08 eV and no dipole correction. Our script moved the atoms by velocity Verlet, with a varying time step. The slab was relaxed in r²SCAN, to forces of 0.02 eV/Å, and starts at rest, with no thermal or zero-point motion. The Ar arrives as a neutral atom with 50 eV far from the surface, and stands for an ion that has been neutralised on its way in. The atoms at the slab's back are on weak springs, with friction and a mass of at least 16 daltons, so that they take up the shock as a deep solid would. Atoms over 6.1 Å to the side of the first contact have a weaker friction, which takes up what would have spread sideways, unless the projectile has touched them or they're off their sites. Spin-polarised states are tried as atoms come loose. They're also tried every 70 steps while a bond is broken. From 540 fs on, up to 32 more trials come every four steps while a recoil of B, C, N, O, S, Se, Mo or W that has been torn from its bonds has no moment, or has come back with a high spin (when a lower one is tried), and up to 20 of them every ten steps while a bond is broken and there's no spin. A torn recoil counts as loose. If a trial's state is lower, and the atom or group that gains the moment is loose, that gets the difference back as motion, having been pulled back by too high a state. Otherwise the difference is lost. Whatever comes clear of the slab is taken out of the cell, and its energy is corrected for the rest of its way by calculating it and the slab apart. The run ends 60 fs after the last atom had 1 eV or was on its way out, or at a limit of time or steps. It goes on for up to 510 fs after the hardest collision while a halogen, or a projectile heavier than He, is driven in and most of the energy is potential, since it may then rebound. If a bond has changed, an atom other than H is over 2 Å from its place, or the slab has gained or lost an atom, it's then relaxed with its back held, which is a sudden quench.", "surface": "The slab was cut from the bulk crystal, with 7 atomic layers and an H-capped back. The lowest 2 layers and their H are held. For this impact it was repeated sideways, to 2 times the area and thickened by 2.7 Å of its crystal. The cell is Si₁₄₄F₁₆H₃₂, over 236 Å², and 13.2 Å thick. Here only 64 atoms count as its back, and the rest are free.", "known_errors": "This is one trajectory, and no yield or mean. The first collision changes smoothly with the aim and the energy, but what leaves and what damage stays can change wholly with a shift of a few tenths of an Å, as a real surface's vibrations would bring. The surface is undamaged, where one under a plasma is soon disordered. The electrons stay in their ground state, so an ion's neutralisation energy and any heating of the electrons are left out. Along the part of its path that lies no more than 1 Å outside the slab, Lindhard and Scharff's formula puts the projectile's loss to them at 2.4 eV (5% of its energy), which is only a rough guide for so slow an atom. The usual cells' sizes and frictions were tested with the learned potential NEP89 and a ZBL repulsion, on 780 impacts of Ar at 25 to 75 eV on 13 surfaces, against cells of about 800 to 1,500 atoms, which for the amorphous ones were wider but no deeper. The projectile's fate was the same in 97%, and the energy that it kept differed by a mean 0.4% of the impact's. Where either cell lost an atom off its top, both lost as many in about 70%. The counts of broken bonds differed by 28% of their mean. This sort of impact hasn't been checked against measurements.", "depths": "Depths count down from the host's top, which is the highest atom of its own elements in the slab at rest, outside any loose molecule, and are negative above that. Bonds are judged by distance.", "first_atoms_near_the_line_of_flight_in_r²SCAN": [{"atom": "F", "depth_Å": -1.52, "off_the_line_by_Å": 1.28, "bonded_to": "1 Si", "its_shortest_bond_Å": 1.61, "Bader_charge_e": -0.84}, {"atom": "Si", "depth_Å": 0.0, "off_the_line_by_Å": 1.26, "bonded_to": "3 Si and 1 F", "its_shortest_bond_Å": 1.61, "Bader_charge_e": 0.89}, {"atom": "Si", "depth_Å": 1.19, "off_the_line_by_Å": 0.8, "bonded_to": "4 Si", "its_shortest_bond_Å": 2.35}, {"atom": "Si", "depth_Å": 2.67, "off_the_line_by_Å": 1.57, "bonded_to": "4 Si", "its_shortest_bond_Å": 2.34}], "outcome_in_r²SCAN": "The Ar is reflected, and keeps 3.10 eV (6.2% of its energy). Nothing else leaves within 546 fs. Once relaxed, atoms of the slab that have moved by over 1 Å: 5 Si and 2 F (the deepest began 1.2 Å beneath the host's top). The furthest move is 7.00 Å. Bonds between its remaining atoms that are broken: 7 Si–Si and 2 Si–F. New ones: 10 Si–Si and 3 Si–F (1.61 to 2.64 Å).", "the_trajectory_in_r²SCAN": {"fs": 546, "steps": 225, "the_projectile's_greatest_depth_Å": 1.83, "its_closest_approaches_Å": {"F": 1.63, "Si": 1.55}, "falls_to_a_lower_electronic_state": ["0.09 eV at 88 fs"], "what_came_clear": [{"what": "Ar", "through": "the top", "clear_after_fs": 336, "kinetic_energy_far_away_eV": 3.1, "degrees_from_the_normal": 13, "turned_by_degrees": 167, "cost_of_the_rest_of_its_way_when_taken_out_eV": 0.02}], "greatest_kinetic_energy_of_one_of_the_slab's_atoms_eV": {"Si": {"in_the_trajectory": 12.17, "from_a_head-on_collision_of_two_free_atoms": 48.48}, "F": {"in_the_trajectory": 8.57, "from_a_head-on_collision_of_two_free_atoms": 43.68}}, "where_the_energy_is_at_the_end_eV": {"the_motion_of_all_that_left": 3.1, "the_motion_of_all_that_stayed": 9.33, "potential_energy": 19.39, "taken_up_by_friction": 17.96, "lost_in_changes_of_electronic_state": 0.18, "lost_by_the_total's_error": 0.03}, "some_steps": {"columns": ["fs", "the projectile's depth, Å", "its kinetic energy, eV", "its nearest atom, Å", "the slab's kinetic energy, eV", "the potential energy, eV"], "rows": [[0.8, -4.49, 50.02, "F 3.24", 0.0, -0.01], [5.0, -3.84, 49.92, "F 2.65", 0.0, 0.1], [9.2, -3.19, 48.9, "F 2.12", 0.02, 1.11], [13.5, -2.54, 44.35, "F 1.71", 0.59, 5.13], [18.1, -1.9, 38.71, "F 1.68", 4.64, 6.73], [22.9, -1.28, 36.64, "Si 2.05", 8.82, 4.58], [27.9, -0.67, 30.78, "Si 1.96", 9.3, 10.01], [33.6, -0.08, 20.14, "Si 1.57", 11.64, 18.33], [34.9, 0.03, 17.05, "Si 1.55", 13.44, 19.65], [70.4, 1.29, 2.52, "Si 2.37", 26.37, 21.14], [159.0, 1.49, 1.89, "Si 2.80", 13.33, 32.41], [258.0, -0.95, 2.89, "F 2.54", 14.44, 25.77], [330.0, -3.65, 3.12, "F 3.57", 12.24, 24.4], [372.0, null, null, null, 10.87, 23.92], [540.0, null, null, null, 9.32, 19.58]]}}, "the_hardest_collision": {"about": "The step with the greatest force on the projectile, before anything had left. Its potential energy counts from the slab at rest and the projectile far away, and is a single point in each method on r²SCAN's structures. ", "fs": 34.9, "depth_Å": 0.03, "nearest_atom": "Si", "distance_Å": 1.55, "r²SCAN_force_eV_per_Å": 33.4, "the_projectile's_kinetic_energy_eV": 17.05, "potential_energy_eV": {"r²SCAN": 19.64, "r²SCAN+rVV10": 19.45, "PBEsol": 18.3, "RPBE": 19.91}, "the_methods'_spread": "1.61 eV, which is 3% of the impact's energy"}, "afterwards": {"about": "The slab was relaxed in r²SCAN to forces of 0.06 eV/Å, which can leave a few tenths of an eV of strain. The lasting energy is that of this slab, and of each atom or group that was taken out, relaxed and at rest, over the untouched slab's and the free projectile's. The other methods' are single points on r²SCAN's structures. One k-point couples the damage to its periodic images, so each method's value includes +0.77 eV, by which a shifted 2×2 mesh changes r²SCAN's on the same structures.", "lasting_energy_eV (negative is downhill)": {"r²SCAN": 10.26, "r²SCAN+rVV10": 10.13, "PBEsol": 8.66, "RPBE": 9.53}, "methods_on_its_sign": "they agree", "starting_places_with_no_like_atom_within_1_Å": "5 Si and 2 F", "the_furthest_moves_of_over_1_Å": ["F from -0.65 -1.11 1.52 to -2.49 -7.20 -1.39", "Si from 0.78 0.18 -1.19 to 2.39 -1.58 -4.78", "Si from 1.69 1.99 0.00 to -0.38 1.06 0.37", "F from 2.07 1.61 1.52 to 2.26 3.42 1.37", "Si from -1.03 -0.73 0.00 to 0.04 -0.53 -1.31", "Si from 4.41 4.71 0.00 to 3.47 4.30 0.77", "Si from 3.50 2.90 -1.19 to 4.26 3.59 -1.29"]}, "starting_structure": {"about": "36 atoms at and beneath the first contact, relaxed in r²SCAN. All places are in Cartesian Å, with x and y from the aim, and z from the host's top. The line of flight crosses x = y = 0 at z = 3.50.", "cell": [[10.872, 10.872, 0.0], [-10.872, 10.872, 0.0], [0.0, 0.0, 27.2]], "r²SCAN_gap_on_these_k-points_eV": 1.16, "atoms": ["F -0.65 -1.11 1.52", "F 2.07 1.61 1.52", "F -3.37 -3.83 1.52", "F -3.12 1.36 1.51", "F -0.40 4.08 1.51", "F 2.32 -4.07 1.51", "F 5.03 -1.35 1.51", "Si -1.03 -0.73 0.00", "Si 1.69 1.99 0.00", "Si -2.74 0.98 0.00", "Si -0.02 3.70 0.00", "Si -3.74 -3.45 0.00", "Si 2.70 -4.45 0.00", "Si 5.42 -1.74 0.00", "Si -5.45 -1.74 0.00", "Si 0.78 0.18 -1.19", "Si -1.94 -2.53 -1.19", "Si 3.50 2.90 -1.19", "Si -1.82 2.79 -1.20", "Si 3.61 -2.65 -1.20", "Si -4.54 0.07 -1.20", "Si 0.90 -5.37 -1.20", "Si 0.90 5.51 -1.20", "Si 2.20 -1.23 -2.46", "Si -0.52 -3.95 -2.46", "Si 4.91 1.49 -2.46", "Si -3.24 4.21 -2.46", "Si -0.52 1.48 -2.67", "Si -3.24 -1.23 -2.67", "Si 2.20 4.20 -2.67", "Si 0.84 -2.59 -3.85", "Si 3.56 0.13 -3.85", "Si -1.88 0.12 -4.00", "Si 0.84 2.84 -4.00", "Si -0.49 -1.26 -5.28", "Si 2.23 1.46 -5.28"]}, "run_times": ["r²SCAN relaxation in VASP (192 atoms): 1,748 s on 32 vCPUs (AMD EPYC).", "single points of a free atom or molecule in VASP, in several spin states (r²SCAN) (1 atoms): 32 s on 16 vCPUs (AMD EPYC).", "a leg of a r²SCAN trajectory in VASP, 12 runs (193 atoms): 1,130 to 9,127 s each on 32 vCPUs (AMD EPYC, Intel Xeon).", "single points in VASP (r²SCAN, r²SCAN+rVV10, PBEsol, RPBE), 3 runs (192 to 193 atoms): 603 to 1,631 s each on 32 vCPUs (AMD EPYC, Intel Xeon).", "single points of a free atom or molecule in VASP, in several spin states (r²SCAN, r²SCAN+rVV10, PBEsol, RPBE) (1 atoms): 54 s on 16 vCPUs (AMD EPYC).", "r²SCAN relaxation in VASP, after an impact (192 atoms): 15,871 s on 32 vCPUs (Intel Xeon).", "single point in VASP (r²SCAN), 2 runs (192 atoms): 1,005 to 2,248 s each on 32 vCPUs (AMD EPYC).", "r²SCAN single point in VASP, with Bader's charges by critic2 (192 atoms): 302 s on 32 vCPUs (Intel Xeon)."]}